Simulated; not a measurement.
{"reaction": "SiHCl3 + CH3 → SiHCl2 + CH3Cl", "what": "Abstraction in the gas: CH3 takes Cl from Si.", "about": "One reaction of two uncharged molecules in the gas. The first is a precursor for atomic layer or chemical vapour deposition, a fragment of one or the product of its earlier exchanges, and the other a co-reactant, etchant, by-product or radical that it may meet. Such reactions run where doses overlap, and are only analogues of those on a surface. The reaction was listed by rule, so the same pair may react faster in another way, and its molecules may never have been made. Each is taken as a monomer, though some, such as BH3 and many of Al's, dimerise. Formulas show which atoms are joined, and no multiple bonds.", "method": {"program": "PySCF 2.15.1, in Gaussian basis sets with density fitting. Elements beyond Kr have scalar-relativistic core potentials, and lighter ones no relativity.", "search": "The learned potential OrbMol-v2 searched each molecule's shapes, conformers and spins. It sought the path from random guesses with the bonds half made, and by drawing the free molecules together, and followed each saddle down on both sides. Isomers of one complex are taken to interconvert freely.", "structures": "The lowest few forms of each molecule and the lowest path's saddles were relaxed in ωB97X-D3(BJ), in def2-TZVP with def2-SVP on C and H. So were that path's intermediates, and the reactants' complex and the deepest one where the potential binds them by over 34 kJ/mol, in one whole spin. That functional also gave the harmonic vibrations (by finite differences), the dipoles, the Mayer bond orders and the Hirshfeld charges, whose free atoms are spherical, spin-restricted Hartree–Fock ones.", "energies": "Single points on those structures in def2-TZVPD, with no counterpoise correction. ωB97M-V is the main method, and each molecule has the spin that is lowest in it. Open shells are unrestricted, and so is a singlet saddle, pair's complex or molecule with a partly filled d shell, where ωB97X-D3(BJ) finds that lower. Those states were tested for stability only in that functional, from which the others start. The d⁰ molecules of Cr, Ru and Os were tested too, unless a doubt says otherwise, but are taken as open shells only where all four functionals prefer that by 8 kJ/mol or more, since exact exchange favours it. Other singlet molecules are restricted and untested. r²SCAN has no exact exchange, and usually puts barriers too low. Spin–orbit coupling is left out, but for the levels of free O, OH and halogen atoms, which are from separate first-order PBE0 runs in our DFT code.", "CCSD(T)": "On restricted Hartree–Fock orbitals with a frozen core, in def2-TZVPP, plus MP2's change on going to def2-QZVPP. It isn't extrapolated to a complete basis. Transition metals' outer s and p shells, and the d shells of Ga to Br and In to I, are correlated in these valence bases with no counterpoise correction, which overbinds their saddles and complexes (by up to 26 kJ/mol, or 39%, in a few tests in MP2).", "thermal_terms": "Ideal gases at 1 bar, of rigid rotors with unscaled harmonic vibrations, each in one conformer. The entropy of modes under about 100 cm⁻¹ is damped by Grimme's formula. All the methods share these terms.", "rates": "Transition-state theory from the free reactants over each saddle, with Eckart's tunnelling. That is in series with their meeting, as hard spheres 5 Å across, and with the products' parting, by detailed balance with such a meeting (or for a single product, with its falling apart at kT/h). They're forward rates, in the limit of high pressure, with any complex in a steady state. An error of 10 kJ/mol changes one eightfold at 300 °C. The shared entropies' error can be tenfold too, and isn't in the spread."}, "known_errors": ["Against measurements on small molecules, ωB97M-V missed three of our five marks. Its reaction enthalpies are off by 7 kJ/mol on average (8%) in 27 cases with no transition metal, which passed, and by 20 (24%) in 14 with one, which missed. Its 16 rates of abstraction are off threefold on average, which passed. Its 12 other rates are off twentyfold, and their changes between like cases by 106%, which missed. The worst are its only two of transition metals: Ti(NMe2)4 with NH3 is ten million times too slow, for no known reason, and Fe(CO)4 with H2, which changes spin, 20,000 times too fast. Its 20 activation energies are off by 7 kJ/mol (42%), which missed. In that order CCSD(T), which lacks that Ti case, is off by 6%, 16%, elevenfold, eightfold and 21%. Four more cases have no calculated rate. Nearly all the rates are of silanes and germanes, and none is of Mo, W, Ru, Rh or Ir, nor of an exchange between centres, a silylation, an addition to an oxo or a transfer of O.", "In 47 random cases with a rate, most of them small, a separate search from other random starts gave one over ten times higher in 1 (2%), by 300,000 times, and over ten times lower in 2.", "DFT refines only the potential's lowest saddle for a stage, unless that fails. "], "molecules": {"SiHCl3": {"spin": "singlet", "reacting_bonds": ["Si–Cl 2.03 Å, order 1.22"], "charges_e": ["Si +0.35"], "dipole_D": 0.83, "symmetry_number": 3}, "CH3": {"spin": "doublet", "dipole_D": 0.0, "symmetry_number": 6}, "SiHCl2": {"spin": "doublet", "dipole_D": 1.08, "symmetry_number": 1}, "CH3Cl": {"spin": "singlet", "reacting_bonds": ["C–Cl 1.77 Å, order 0.97"], "charges_e": ["C -0.08"], "dipole_D": 1.95, "symmetry_number": 3}}, "reaction_enthalpy_at_298_K_kJ_mol": {"ωB97M-V": 113.6, "PW6B95-D3(BJ)": 101.8, "PBE0-D3(BJ)": 101.2, "r²SCAN-D4": 114.8, "CCSD(T)": 116.1, "range": "14.9 kJ/mol, 14% of their mean size", "signs": "agree"}, "of_which_zero_point_kJ_mol": 13.7, "reaction_entropy_at_298_K_J_mol_K": 21.2, "ωB97M-V_reaction_free_energy_at_1_bar_kJ_mol": {"100 °C": 105.8, "200 °C": 104.1, "300 °C": 102.8, "400 °C": 101.6}, "paths": [{"whole_spin": "doublet", "tries": 216, "path": "The lowest found. A lower one may exist.", "stages": [{"saddle_between": "the reactants' complex and the products' complex, by descents in DFT", "imaginary_mode_cm-1": "423i", "enthalpy_over_the_free_reactants_at_298_K_kJ_mol": {"ωB97M-V": 139.3, "PW6B95-D3(BJ)": 120.0, "PBE0-D3(BJ)": 115.5, "r²SCAN-D4": 118.6, "CCSD(T)": 143.6, "range": "28.1 kJ/mol, 22% of their mean size", "signs": "agree"}, "of_which_zero_point_kJ_mol": 10.9, "entropy_at_298_K_J_mol_K": -111.5, "parting": ["Si–Cl 2.42 Å, order 0.66"], "forming": ["C–Cl 1.95 Å, order 0.65"], "charge_on_the_first_reactants_atoms_e": -0.08, "spin_on_them": 0.67, "structure_Å": "Cl 0.00 0.00 0.00; Si 2.06 1.20 -0.42; H 2.54 0.89 -1.79; Cl 1.77 3.22 -0.29; Cl 3.51 0.63 0.90; C -1.65 -1.00 0.24; H -1.90 -1.41 -0.74; H -2.39 -0.28 0.60; H -1.42 -1.78 0.98"}]}], "rates": {"°C": [100, 200, 300, 400], "log10_rate_constant_cm3_per_molecule_and_s": {"ωB97M-V": [-31.8, -27.7, -25.0, -23.1], "PW6B95-D3(BJ)": [-29.1, -25.6, -23.2, -21.6], "PBE0-D3(BJ)": [-28.5, -25.1, -22.8, -21.2], "r²SCAN-D4": [-29.0, -25.4, -23.1, -21.5], "CCSD(T)": [-32.4, -28.2, -25.4, -23.4], "range": [3.9, 3.1, 2.6, 2.2]}, "ωB97M-V_log10_chance_per_collision": [-22.6, -18.5, -15.9, -14.0], "ωB97M-V_limited_at_300_°C_by": "a saddle", "ωB97M-V_tunnelling_factor_at_the_highest_saddle": [1.1, 1.1, 1.1, 1.0]}, "run_times": ["search over shapes, conformers and spins, with the learned potential OrbMol-v2, 4 runs (4 to 5 atoms): 13 to 15 s each on 4 vCPUs (AMD EPYC).", "ωB97X-D3(BJ) relaxations and vibrations, and single points in four functionals, in PySCF (5 atoms): 83 s on 8 vCPUs (Intel Xeon).", "ωB97X-D3(BJ) relaxations and vibrations, and single points in four functionals, in PySCF, 3 runs (4 to 5 atoms): 17 to 81 s each on 4 vCPUs (AMD EPYC).", "search for a reaction's path, with the learned potential OrbMol-v2, 2 runs (9 atoms): 103 to 281 s each on 16 vCPUs (AMD EPYC).", "ωB97X-D3(BJ) saddle search and vibrations, and single points in four functionals, in PySCF (9 atoms): 704 s on 8 vCPUs (AMD EPYC).", "CCSD(T) in a triple-zeta basis, and MP2 in that and a quadruple-zeta one, in PySCF (9 atoms): 1,362 s on 16 vCPUs (AMD EPYC).", "CCSD(T) in a triple-zeta basis, and MP2 in that and a quadruple-zeta one, in PySCF, 4 runs (4 to 5 atoms): 11 to 143 s each on 4 vCPUs (AMD EPYC)."]}